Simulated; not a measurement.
{"property": "local vibrational modes of a defect", "host": "silicon", "formula": "Si", "defect": "Bi on a site of Si paired with an interstitial N", "symbol": "Bi_Si–N_i", "charge": "+1", "space_group_of_the_host": "Fd-3m", "series": ["Local modes of an interstitial N paired with another defect, in silicon", "Local modes of Bi_Si–N_i in silicon, by charge", "Local modes of Bi_Si–N_i(+1) across hosts"], "method": "Every value is calculated by DFT, and not measured, in the plane-wave PAW program VASP 6.6.1, and is in the meta-GGA r²SCAN unless it's under another method's name. The cell has 216 sites, on the lattice of r²SCAN in our DFT code, with one mean-value k-point, a cutoff of 500 eV and the PAW files Bi_d_GW, N_GW_new and Si. Its charge has a uniform background, and its forces no correction for that. Each run began with a rough one in PBEsol, from neutral atoms, whose mismatch in charge can set off a BRMIX warning there. The form and spin that it starts from were the lowest at this charge in HSE06, in a search of many sites, shapes and spins in our DFT code, on an earlier build, in which this charge is stable for some Fermi levels. That leaves out states whose carrier spreads into the host's bands. Such a search misses a lower form in about 4% of cases. r²SCAN relaxed that start, and moved the light atom (N#1) by ±0.02 Å along three axes. The other force constants began as the perfect supercell's in r²SCAN, with guessed springs for new bonds. Those that a local mode needs were then calculated, by further moves along it, until at least 95% of it lay along calculated moves. That analysis is by our own code. To compare methods, r²SCAN, the screened hybrid HSE06 and the GGAs PBEsol and RPBE were each set to relax the defect in a cell of 64 sites with one k-point, and to move it there along the highest of those modes, up to three (only the highest of a degenerate set), allowing for a small change in their shape. All keep that one lattice. Each method's own would change its values. There is no dispersion term, spin–orbit coupling, temperature or zero-point expansion of the lattice.", "lab_check": "For modes of heavier atoms, r²SCAN passed a check against 45 measured lines in semiconductors, with none in an oxide. It found no mode for one. Its harmonic values of the rest were 2.0% off on average and 9% at worst, and its changes between defects in one host were 8% off, with the right sign in 269 of the 270 that were over 3%. HSE06 was about 2% off, and PBEsol and RPBE 3 to 4% too low. Over both H and heavier atoms, 45 isotope shifts were 4.6% off. Most of the measured lines were read in abstracts, reviews and tables, and no mode in a gap of the host's bands was among them.", "known_error": "In four defects in silicon, a 2×2×2 k-mesh changed the local modes in this cell by at most 1.3%. But it changed the two of H beside Pt by 6% and 25%, and H beside Ag didn't converge on it, so a defect with a deep level and a soft bond can be much further off. Harder PAW files at 950 eV changed 115 defects' modes by 0.5% on average and 7% at most. Moving every atom changed three defects' by at most 0.2%. A mode near a band's edge can count as local in one cell and not in another, and one can be missed if it's weakly localised, above all in a gap, or if it lies mostly on a displaced neighbour. Under 1,000 cm⁻¹ HSE06's values, which come from its forces, are now and then rough. ", "definitions": "A local mode here lies outside the perfect crystal's phonon bands (over 1% above their top, or in a gap and 2.5% clear of them), and has at least 30% of its kinetic energy on the light atoms and their neighbours. The defect's other atoms may have modes of their own, which are given apart, and only where they were calculated and lie over 2% above the bands. The point group is that of the atoms within about 3 Å of the defect, to 0.05 Å. Modes that it makes degenerate are given as one, at their mean, since the cell's shape and its k-points can split them, and can lower the point group too. Wavenumbers are harmonic unless they're called anharmonic, and are for each element's commonest isotope. Whether a mode shows in infrared absorption or Raman scattering isn't calculated. A light atom's force constants and own wavenumbers are with every other atom held, along its three principal axes, and aren't lines of a spectrum. Its quartiles are those of the wavenumbers among which its kinetic energy along that axis is shared once all atoms move. Inside the host's bands these are rough, since they rest mostly on the perfect crystal's force constants, and are no sharp lines. A small v is a vacancy.", "structure_in_r²SCAN": {"shape": "One N lies between the sites, with 3 Si at 1.73 to 1.75 Å. One Bi lies on a 4-fold site of Si, with 4 Si at 2.64 to 2.78 Å. Those two atoms are 4.00 Å apart. Of the host's other atoms, these have drawn apart: Si–Si from 2.36 to 3.08 Å.", "point_group": "Cs", "atoms_Å": {"N#1": "0.000 0.000 0.000", "Si#2": "0.367 -0.362 1.647", "Si#3": "1.151 -1.142 -0.626", "Si#4": "-1.179 1.182 -0.527", "Bi#5": "2.732 -2.737 1.014"}, "largest_force_left_eV/Å": 0.006}, "electrons_in_r²SCAN": {"net_spin_μB": 1, "moments_in_the_atoms'_spheres_μB": {"Si#2": 0.14, "Bi#5": 0.06}, "least_gap_within_one_spin_at_the_k_point_eV": 0.72, "energies_of_other_net_spins_above_it_unrelaxed_with_64_sites_and_one_k_point_eV": {"3 μB": 1.29}}, "top_of_the_host's_phonon_bands_in_r²SCAN": "519 cm⁻¹, from the force constants of a perfect cell of 216 sites.", "local_modes": [{"r²SCAN_wavenumber_cm⁻¹": 950, "degeneracy": 1, "lies": "83% above the host's phonon bands", "shares_of_its_kinetic_energy": {"N#1": 0.78, "Si#2": 0.09, "Si#3": 0.07, "Si#4": 0.06}, "moves_for_a_longest_of_1": {"N#1": "0.64 -0.64 0.42", "Si#2": "-0.04 0.04 -0.23", "Si#3": "-0.14 0.13 0.09", "Si#4": "-0.13 0.14 -0.06"}, "changes_of_bonds_with_those_moves": {"N#1–Si#2": -0.91, "N#1–Si#3": -0.9, "N#1–Si#4": 1.19}, "direction_of_N#1's_move": "10° from a ⟨111⟩ direction", "isotopes_in_r²SCAN": [{"change": "¹⁵N in place of ¹⁴N at N#1", "wavenumber_cm⁻¹": 925, "shift_cm⁻¹": -24.9}], "by_method_with_64_sites_and_one_k_point_cm⁻¹": {"r²SCAN": 964, "HSE06": 971, "PBEsol": 942, "RPBE": 940}, "methods'_range_as_%_of_their_mean": 3.3}, {"r²SCAN_wavenumber_cm⁻¹": 771, "degeneracy": 1, "lies": "49% above the host's phonon bands", "shares_of_its_kinetic_energy": {"N#1": 0.71, "Si#2": 0.17, "Si#3": 0.11}, "moves_for_a_longest_of_1": {"N#1": "0.31 -0.31 -0.90", "Si#2": "0.05 -0.06 0.33", "Si#3": "-0.17 0.17 0.14", "Si#4": "-0.05 0.05 0.00"}, "changes_of_bonds_with_those_moves": {"N#1–Si#2": 1.07, "N#1–Si#3": -1.01, "N#1–Si#4": 0.22}, "direction_of_N#1's_move": "26° from a ⟨100⟩ direction", "isotopes_in_r²SCAN": [{"change": "¹⁵N in place of ¹⁴N at N#1", "wavenumber_cm⁻¹": 753, "shift_cm⁻¹": -18.3}], "by_method_with_64_sites_and_one_k_point_cm⁻¹": {"r²SCAN": 775, "HSE06": 787, "PBEsol": 757, "RPBE": 748}, "methods'_range_as_%_of_their_mean": 5.1}, {"r²SCAN_wavenumber_cm⁻¹": 540, "degeneracy": 1, "lies": "4% above the host's phonon bands", "motion": "It's mostly a motion of other atoms, with under a tenth of its kinetic energy on N#1.", "shares_of_its_kinetic_energy": {"Si#4": 0.42, "Si#3": 0.24, "Si#2": 0.14}, "moves_for_a_longest_of_1": {"N#1": "0.09 -0.10 0.20", "Si#2": "0.08 -0.09 0.56", "Si#3": "0.45 -0.47 -0.39", "Si#4": "-0.65 0.67 -0.36"}, "changes_of_bonds_with_those_moves": {"N#1–Si#2": 0.34, "N#1–Si#3": 0.69, "N#1–Si#4": 1.19}, "by_method_with_64_sites_and_one_k_point_cm⁻¹": {"r²SCAN": 550, "HSE06": 554, "PBEsol": 538, "RPBE": 538}, "methods'_range_as_%_of_their_mean": 2.9}], "light_atoms_in_r²SCAN": [{"atom": "N#1", "neighbours_Å": {"Si#2": 1.726, "Si#3": 1.738, "Si#4": 1.75}, "principal_axes": [{"axis": "0.64 -0.64 0.41", "force_constant_eV/Å²": 36.8, "own_wavenumber_cm⁻¹": 846, "quartiles_cm⁻¹": [950, 950, 950]}, {"axis": "-0.30 0.29 0.91", "force_constant_eV/Å²": 22.8, "own_wavenumber_cm⁻¹": 665, "quartiles_cm⁻¹": [380, 770, 770]}, {"axis": "0.71 0.71 0.00", "force_constant_eV/Å²": 3.27, "own_wavenumber_cm⁻¹": 252, "quartiles_cm⁻¹": [190, 260, 260]}]}], "bonds_by_method_with_64_sites_and_one_k_point_Å": {"mean from N#1 to Si#2, Si#3 and Si#4": {"r²SCAN": 1.733, "HSE06": 1.731, "PBEsol": 1.741, "RPBE": 1.745}}, "host_crystal": {"primitive_cell_Å": ["0.0000 2.7221 -2.7221", "-2.7221 -2.7221 0.0000", "0.0000 2.7221 2.7221"], "supercell_matrices": {"216 sites": [[-3, -6, -3], [-3, 0, 3], [-3, 0, -3]], "64 sites": [[-2, -4, -2], [-2, 0, 2], [-2, 0, -2]]}}, "run_times": ["r²SCAN relaxation, force constants and local modes, in VASP, in the main cell (217 atoms): 8,213 s on 32 vCPUs (AMD EPYC).", "r²SCAN relaxation and displacements, in VASP, in the small cell (65 atoms): 821 s on 16 vCPUs (AMD EPYC).", "HSE06 relaxation and displacements, in VASP, in the small cell (65 atoms): 1,388 s on 32 vCPUs (Intel Xeon).", "PBEsol relaxation and displacements, in VASP, in the small cell (65 atoms): 520 s on 16 vCPUs (Intel Xeon).", "RPBE relaxation and displacements, in VASP, in the small cell (65 atoms): 425 s on 16 vCPUs (Intel Xeon).", "r²SCAN single point at another spin, in VASP, in the small cell (65 atoms): 108 s on 16 vCPUs (AMD EPYC)."]}